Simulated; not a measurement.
{"formula": "Ba4TeAt4", "space_group": "C2/m", "property": "relaxed structure and formation energy", "method": {"name": "r²SCAN+rVV10", "program": "our DFT code", "known_error": "On compounds with a large volume per atom in our tests, it missed measured formation enthalpies by 0.06 eV per atom and volumes by 1.7% on average."}, "notes": ["A learned potential took the relaxation's first steps, and DFT finished it. No distortion of lower symmetry was looked for, except any that an order of spins or orbitals brings, so the crystal may be unstable against one.", "The values with spin–orbit coupling rest on a further run, with no atom moved. All the others leave it out. In our tests on six compounds, our DFT code and VASP differed by 0.01 eV per atom on average in the coupling's effect on the formation energy.", "The hull is built from a list of measured and predicted phases of these elements, in the same method. Most of those were relaxed by a learned potential and then loosely by DFT, which in a few left the potential's cell as it was.", "The states at the Fermi level are averaged over about 0.1 eV.", "A label such as Ba1 counts that element's sites, in the structure's order.", "Our list of phases has no other structure of this formula, so none was compared.", "Nearly all the compounds of At from which the hull is built are copies of like elements' compounds, so a missing competing phase is likelier than usual.", "Spin–orbit coupling, left out unless a result names it, is strong in At. In our r²SCAN tests it raised four astatides' formation energies by 0.2 eV per At atom, lowered KAtF₄'s by as much, and narrowed the astatides' gaps by up to 0.9 eV.", "Astatine has no stable isotope, so this crystal is radioactive."], "structure": {"cell": {"a": 16.052, "b": 4.975, "c": 12.116, "beta": 119.52}, "sites": [["Ba", "4i", 0.1895, 0, 0.2946], ["Ba", "4i", 0.3976, 0, 0.084], ["Te", "2a", 0, 0, 0], ["At", "4i", 0.1837, 0, 0.7742], ["At", "4i", 0.4093, 0, 0.5921]], "relaxed_in": "r²SCAN+rVV10", "before_relaxation": {"source": "a guess, made by putting other elements into another crystal's structure, with its cell estimated from like compounds, by learned potentials and a fit to DFT's volumes", "space_group": "C2/m", "cell": {"a": 16.187, "b": 5.012, "c": 12.371, "beta": 120.35}, "sites": [["Ba", "4i", 0.1904, 0, 0.2968], ["Ba", "4i", 0.3964, 0, 0.0799], ["Te", "2a", 0, 0, 0], ["At", "4i", 0.1806, 0, 0.7698], ["At", "4i", 0.4108, 0, 0.5953]]}}, "values": {"formation_energy_eV_per_atom": -1.674, "energy_above_hull_meV_per_atom": 21, "band_gap_eV": 0.0, "states_at_fermi_level_per_eV_per_atom": 0.48, "unenhanced_sommerfeld_coefficient_mJ_per_K2_per_mol_of_atoms": 1.13, "density_g_per_cm3": 5.98, "volume_Å3_per_atom": 46.78, "magnetic_order": "none", "formation_energy_with_spin_orbit_eV_per_atom": -1.577, "band_gap_with_spin_orbit_eV": 0.0, "states_at_fermi_level_with_spin_orbit_per_eV_per_atom": 0.48, "dimensions_of_bonding": 3, "is_polar": false, "nearest_neighbours_Å": {"Ba–Te": 3.36, "Ba–At": 3.56}, "neighbours": {"Ba1": "1 Te at 3.36 Å and 5 At (2 at 3.56, 2 at 3.57 and 1 at 3.59 Å) [BaTeAt₅ octahedron, angles 81 to 94°]", "Ba2": "2 Te at 3.40 Å and 4 At (3 at 3.61 and 1 at 3.63 Å) [BaTe₂At₄ octahedron, angles 79 to 96°]", "Te": "6 Ba (2 at 3.36 and 4 at 3.40 Å)", "At1": "5 Ba (2 at 3.56, 2 at 3.61 and 1 at 3.63 Å)", "At2": "4 Ba (2 at 3.57, 1 at 3.59 and 1 at 3.61 Å)"}, "lowest_mixture_of_other_formulas": [{"formula": "BaAt2", "space_group": "Pnma", "share_of_atoms": 0.5, "formation_energy_eV_per_atom": -1.819, "structure_is_by_analogy": true}, {"formula": "Ba2TeAt", "space_group": "R-3m", "share_of_atoms": 0.444, "formation_energy_eV_per_atom": -1.766, "structure_is_by_analogy": true}, {"formula": "Ba", "share_of_atoms": 0.056}], "energy_above_that_mixture_meV_per_atom": 21}, "notes_on_the_results": {"notes": ["The formation energy is relative to bcc Ba, trigonal Te and solid At₂ (a calculated form, as the solid has never been made).", "The relaxed crystal is itself among the listed phases, one built by analogy with a form of Ba₄TeI₄.", "No lower state came from starting with parallel or opposed spins. The first, coarse run had moments, which died in the relaxation."]}, "run_times": {"relaxation_and_ground_state": ["The learned potential PET-MAD, first guess at the structure, which DFT may not use (9 atoms): 14 s on 4 vCPUs (AMD EPYC).", "Our DFT code, r²SCAN+rVV10 single point (9 atoms, 24 k-points, spin-polarised): 2.5 min on 4 vCPUs (Intel Xeon).", "Our DFT code, r²SCAN+rVV10 single point, 10 runs (light settings): from 11 s (9 atoms, 120 k-points) to 3.5 min (18 atoms, 60 k-points, spin-polarised) on 16 vCPUs, summing to 12 min.", "Our DFT code, r²SCAN+rVV10 relaxation, 3 runs (9 atoms): from 2.7 min (216 k-points, 5 steps) to 13 min (108 k-points, spin-polarised, 19 steps) on 16 vCPUs (Intel Xeon), summing to 27 min.", "Our DFT code, r²SCAN+rVV10 single point with band energies (9 atoms, 108 k-points, bands at 178 k-points): 63 s on 16 vCPUs (Intel Xeon).", "Our DFT code, r²SCAN+rVV10 single point with density of states (9 atoms, 54 k-points, 432-point k-mesh for the density of states): 40 s on 16 vCPUs (Intel Xeon).", "Our DFT code, r²SCAN+rVV10+SOC single point with density of states (9 atoms, 54 k-points, 432-point k-mesh for the density of states): 5.6 min on 16 vCPUs (Intel Xeon).", "Together these used 13 vCPU-hours."]}}